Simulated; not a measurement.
{"series": "Adsorption of CO2 on Si(111)", "what_changes": "how the surface is ended", "about": "These values are gathered from the members' own records, and the series may have further members that aren't given here. A pair of members is compared in the methods that have both. The methods disagree on it if two put it in opposite orders, each by more than any stated margin, and it's otherwise too close to tell if one is within that margin. Signs are counted likewise. A percentage is null where the mean size is within the margin. Agreement between methods doesn't show that they're right.", "quantities": [{"quantity": "adsorption energy, in eV", "methods_and_checks": ["Plane-wave PAW DFT, with one adsorbate in a periodic slab's cell. A learned potential proposed the poses, r²SCAN+rVV10 relaxed the best, and the other functionals took its lowest structure, which they relaxed again on metals and left as it was elsewhere, so another form may be lower in them. Each value is for the lowest structure found in which the adsorbate stays whole, counted from the clean slab and the free adsorbate, and is negative for binding. A member that reacted in every start, or in effect in its lowest structure, is missing. Reactions weren't searched for and no barrier was calculated, so a member with no remark on a lower product may be only metastable too. Members can also differ in their cell, as each one's coverage shows, and unlike surfaces in their slab's thickness and in how fully they're ended."], "members": [{"member": "Si(111), with one CH₃ on each top Si atom", "note": "0.9 per nm²; no bond to the surface; the search also met a lower product of a reaction, at -0.60 eV in r²SCAN+rVV10; its class is unchecked against measurements", "r²SCAN+rVV10": -0.16, "rev-vdW-DF2": -0.12, "RPBE-D3": -0.14, "HSE06-D3": -0.14, "ωB97M-V": -0.16}, {"member": "Si(111), with one Cl on each top Si atom", "note": "0.9 per nm²; no bond to the surface; its class is unchecked against measurements", "r²SCAN+rVV10": -0.15, "rev-vdW-DF2": -0.12, "RPBE-D3": -0.12, "HSE06-D3": -0.13, "ωB97M-V": -0.14}, {"member": "Si(111), with one H on each top Si atom", "note": "0.9 per nm²; no bond to the surface; its class is unchecked against measurements", "r²SCAN+rVV10": -0.14, "rev-vdW-DF2": -0.13, "RPBE-D3": -0.14, "HSE06-D3": -0.16, "ωB97M-V": -0.15}], "agreement": {"margin": 0.05, "all methods": {"on_each_member's_sign": {"agree": 3, "disagree": 0}, "on_each_pair's_order": {"agree": 0, "disagree": 0, "too_close_to_tell": 3}}, "rev-vdW-DF2 against r²SCAN+rVV10": {"on_each_member's_sign": {"agree": 3, "disagree": 0}, "on_each_pair's_order": {"agree": 0, "disagree": 0, "too_close_to_tell": 3}, "mean_difference": 0.0267, "mean_absolute_difference_as_percent_of_the_mean_size": 17.8, "mean_absolute_difference_in_changes_between_members_as_percent_of_their_mean_size": null}, "RPBE-D3 against r²SCAN+rVV10": {"on_each_member's_sign": {"agree": 3, "disagree": 0}, "on_each_pair's_order": {"agree": 0, "disagree": 0, "too_close_to_tell": 3}, "mean_difference": 0.0167, "mean_absolute_difference_as_percent_of_the_mean_size": 11.1, "mean_absolute_difference_in_changes_between_members_as_percent_of_their_mean_size": null}, "HSE06-D3 against r²SCAN+rVV10": {"on_each_member's_sign": {"agree": 3, "disagree": 0}, "on_each_pair's_order": {"agree": 0, "disagree": 0, "too_close_to_tell": 3}, "mean_difference": 0.00667, "mean_absolute_difference_as_percent_of_the_mean_size": 13.3, "mean_absolute_difference_in_changes_between_members_as_percent_of_their_mean_size": null}, "ωB97M-V against r²SCAN+rVV10": {"on_each_member's_sign": {"agree": 3, "disagree": 0}, "on_each_pair's_order": {"agree": 0, "disagree": 0, "too_close_to_tell": 3}, "mean_difference": 0.0, "mean_absolute_difference_as_percent_of_the_mean_size": 4.4, "mean_absolute_difference_in_changes_between_members_as_percent_of_their_mean_size": null}}}]}